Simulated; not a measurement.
{"material": "R-3 CrBr₃(0001) on P-3m1 SrMg₂As₂(0001)", "family": "junctions of semiconductors and insulators", "design": {"substrate": "SrMg2As2", "film": "CrBr3", "fit": 1}, "method": "One abrupt interface between two stoichiometric slabs in vacuum, at 0 K, with the film strained to the substrate. Indices are on the axes of each space group's standard setting. Each crystal was relaxed beforehand in r²SCAN+rVV10 in VASP. The learned potential PET-MAD ranked its faces and endings, and with D3 chose the arrangement, and but for magnetic metals and some other magnets set the film's thinning and inner displacements and each slab's far face, which DFT holds as they are. r²SCAN+rVV10 in our DFT code (PAW, 480 eV, dipole correction) relaxed up to 6 Å on each side of the interface, and the same atoms of each slab alone, for up to three pairs of endings. The values are those of the pair with the highest work of separation less the cost of its two cuts, which is the potential's less what the bare slabs gain in DFT. Band edges are those of the unstrained bulk crystals in HSE06, plus any spin–orbit shift from r²SCAN in VASP, lined up by the atoms' potentials in each slab's middle, and followed to the interface along any field there.", "check_against_measurements": {"summary": "The valence offsets were compared with published measurements on 103 pairs, whatever face was measured, and the conduction offsets on 40, many of them derived from measured gaps. They were 0.91 and 0.93 eV off (root mean square). Half of the valence offsets were within 0.38 eV, but 19 missed by over 1 eV, and the worst by 3.9 eV. Sorted afterwards, those with a face that is said to be made neutral by a partly filled plane, or with a warning of a field, did no better than predicting no change, and those with a gap of over 6 eV were about 1.2 eV off. The work and the dipole are unchecked. About a fifth of the library was added after this comparison: most of its magnets, ordered alloys and semimetals, every crystal of over 24 atoms, and those with Pr, Nd or a noble gas.", "properties": {"valence offset": {"bar": "missed, with a mean error in a change of 0.92 eV, against a bar of 0.35 and 1.76 for predicting no change", "least_change_taken_as_resolved": "0.95 eV"}, "conduction offset": {"bar": "missed, with a mean error in a change of 0.70 eV, against a bar of 0.35 and 1.42 for predicting no change", "least_change_taken_as_resolved": "0.95 eV"}}}, "known_limit": "Our DFT code often warns that a k-mesh, which is shifted off Γ, lacks the crystal's symmetry. For 107 bulk crystals with that warning, the HSE06 gaps were within 0.1 eV of VASP's. Its effect on the slabs is untested.", "warnings": ["HSE06 can miss a magnet's gap by over 1 eV. It makes those of iron(III)'s and chromium(III)'s oxides too wide, and those of manganese(II)'s compounds too narrow.", "Nothing tests how far the two crystals would react in time, or whether this interface could be grown. Other faces, endings or oxygen contents can give very different values."], "caution": "Some of these results are doubtful; see the notes after them.", "substrate": {"formula": "SrMg2As2", "space_group": "P-3m1", "lattice_lengths_A": [4.402, 4.402, 7.389], "face": "(0001)", "cells_in_the_ending": 1, "outer_planes_before_relaxing": "Mg, As at 0.8 Å, Sr at 2.7 Å", "on_the_relaxed_bare_face": "each element's outermost atom lies at a depth of 0.0 Å for Mg, 0.6 Å for As and 2.6 Å for Sr", "hse06_gap_eV": 1.86, "r2scan_rvv10_gap_without_spin_orbit_coupling_eV": 1.7, "spin_orbit_coupling_included": true, "bare_ionisation_energy_eV": 4.18, "bare_electron_affinity_eV": 2.33}, "film": {"formula": "CrBr3", "space_group": "R-3", "lattice_lengths_A": [6.324, 6.324, 18.365], "face": "(0001)", "cells_in_the_ending": 1, "outer_planes_before_relaxing": "Br₃, Cr₂ at 1.4 Å, Br₃ at 2.9 Å", "on_the_relaxed_bare_face": "each element's outermost atom lies at a depth of 0.0 Å for Br and 1.4 Å for Cr", "note": "The lattice lengths are the unstrained crystal's, and the bare levels the strained film's.", "hse06_gap_eV": 3.0, "r2scan_rvv10_gap_without_spin_orbit_coupling_eV": 2.02, "spin_orbit_coupling_included": true, "bare_ionisation_energy_eV": 7.54, "bare_electron_affinity_eV": 4.54}, "fit": "4 cells of CrBr₃(0001) on 9 of SrMg₂As₂(0001), with [11-20] along [11-20], in 151.0 Å² and 231 atoms; the film is strained by +4.4% and +4.4% in the plane and −4.9% along its normal", "values": {"valence_offset_eV": -2.08, "conduction_offset_eV": -0.94, "work_of_separation_J_per_m2": 0.38, "shortest_distance_across_A": 2.73, "interface_dipole_eV": 1.27, "alignment": "staggered (type II), with the lower conduction edge in CrBr₃ and the higher valence edge in SrMg₂As₂"}, "standard_errors": {}, "definitions": {"valence_offset_eV": "The film's valence edge less the substrate's.", "conduction_offset_eV": "The film's conduction edge less the substrate's.", "work_of_separation_J_per_m2": "The energy to part the interface into two relaxed slabs, with the film still strained.", "shortest_distance_across_A": "The shortest distance between an atom of the substrate and one of the film.", "interface_dipole_eV": "How far joining raises the film's levels against the substrate's, from where a common vacuum level puts them."}, "search": ["the learned potential PET-MAD, with D3's dispersion, relaxed 32 placings, and has a work of separation of 0.35 J/m² for this one", "SrMg₂As₂ ends, before relaxing and in one cell of its face, in Mg, As at 0.8 Å, Sr at 2.7 Å", "CrBr₃ ends, before relaxing and in one cell of its face, in Br₃, Cr₂ at 1.4 Å, Br₃ at 2.9 Å", "the potential has no spin, and was given Al in place of Cr", "in the search, magnetic CrBr₃ kept its bulk's structure throughout"], "other_endings": [], "bonding": "shortest distance across 2.73 Å (Br–Mg, the film's atom first); contacts within 1.17 times their covalent radii and 0.7 Å of both atoms' shortest: Br–Mg 2.0 per nm² at 2.73–2.74 Å", "magnetism": ["bulk CrBr₃ is ferromagnetic, with 3.0 µB on Cr and 3.0 µB for each formula unit, which came lowest from 8 collinear starts in VASP's r²SCAN before it was relaxed, though another nearly ties with it; longer and non-collinear orders weren't tried, and the real crystal's may differ", "in our DFT code's spheres, which differ from VASP's, its magnetic atoms nearest the interface have 2.9 to 3.2 µB on Cr, against 2.9 µB on Cr at the bare face; inside the slab they have 2.9 µB on Cr", "CrBr₃'s spin–orbit shifts are for one arbitrary direction of its spins", "with spins started as in the bulk, the joined cell has 73.0 µB, and its parts 72.0"], "moments_of_the_structures_atoms_bohr_magnetons": [-0.0, -0.0, -0.0, -0.0, -0.0, -0.0, -0.0, -0.0, -0.0, -0.0, -0.0, -0.0, -0.0, -0.03, 0.0, -0.0, -0.0, -0.0, -0.0, -0.0, -0.0, -0.0, -0.0, -0.0, -0.0, -0.0, -0.0, -0.0, -0.04, 0.0, -0.0, -0.0, -0.0, -0.0, -0.0, -0.0, -0.0, -0.0, -0.0, -0.0, -0.0, -0.0, -0.0, -0.02, 0.0, -0.0, -0.0, -0.0, -0.0, -0.0, -0.0, -0.0, -0.0, -0.0, -0.0, -0.0, -0.0, -0.0, -0.04, 0.0, -0.0, -0.0, -0.0, -0.0, -0.0, -0.0, -0.0, -0.0, -0.0, -0.0, -0.0, -0.0, -0.0, -0.04, 0.0, -0.0, -0.0, -0.0, -0.0, -0.0, -0.0, -0.0, -0.0, -0.0, -0.0, -0.0, -0.0, -0.0, -0.04, 0.0, -0.0, -0.0, -0.0, -0.0, -0.0, -0.0, -0.0, -0.0, -0.0, -0.0, -0.0, -0.0, -0.0, -0.04, 0.0, -0.0, -0.0, -0.0, -0.0, -0.0, -0.0, -0.0, -0.0, -0.0, -0.0, -0.0, -0.0, -0.0, -0.04, 0.0, -0.0, -0.0, -0.0, -0.0, -0.0, -0.0, -0.0, -0.0, -0.0, -0.0, -0.0, -0.0, -0.0, -0.03, 0.0, -0.05, -0.05, -0.05, 2.91, 2.9, -0.05, -0.05, -0.05, -0.05, -0.05, -0.05, 2.91, 2.91, -0.05, -0.05, -0.05, -0.04, -0.04, -0.05, 3.14, 3.01, -0.04, -0.03, -0.06, -0.05, -0.05, -0.05, 2.91, 2.9, -0.05, -0.05, -0.05, -0.05, -0.05, -0.05, 2.91, 2.91, -0.05, -0.05, -0.05, -0.05, -0.04, -0.04, 2.93, 3.0, -0.06, -0.04, -0.03, -0.05, -0.05, -0.05, 2.91, 2.9, -0.05, -0.05, -0.05, -0.05, -0.05, -0.05, 2.91, 2.91, -0.05, -0.05, -0.05, -0.05, -0.05, -0.05, 3.18, 2.96, -0.05, -0.05, -0.05, -0.05, -0.05, -0.05, 2.91, 2.9, -0.05, -0.05, -0.05, -0.05, -0.05, -0.05, 2.91, 2.92, -0.05, -0.05, -0.05, -0.04, -0.05, -0.04, 3.16, 3.0, -0.03, -0.05, -0.04], "structure": {"cell_A": [[13.206, 0.0, 0.0], [-6.603, 11.437, 0.0], [0.0, 0.0, 51.2]], "symbols": "Mg As Sr As Mg Mg As Sr As Mg Mg As Sr As Mg Mg As Sr As Mg Mg As Sr As Mg Mg As Sr As Mg Mg As Sr As Mg Mg As Sr As Mg Mg As Sr As Mg Mg As Sr As Mg Mg As Sr As Mg Mg As Sr As Mg Mg As Sr As Mg Mg As Sr As Mg Mg As Sr As Mg Mg As Sr As Mg Mg As Sr As Mg Mg As Sr As Mg Mg As Sr As Mg Mg As Sr As Mg Mg As Sr As Mg Mg As Sr As Mg Mg As Sr As Mg Mg As Sr As Mg Mg As Sr As Mg Mg As Sr As Mg Mg As Sr As Mg Br Br Br Cr Cr Br Br Br Br Br Br Cr Cr Br Br Br Br Br Br Cr Cr Br Br Br Br Br Br Cr Cr Br Br Br Br Br Br Cr Cr Br Br Br Br Br Br Cr Cr Br Br Br Br Br Br Cr Cr Br Br Br Br Br Br Cr Cr Br Br Br Br Br Br Cr Cr Br Br Br Br Br Br Cr Cr Br Br Br Br Br Br Cr Cr Br Br Br Br Br Br Cr Cr Br Br Br", "substrate_atoms": 135, "positions_from_the_learned_potential_A": [[2.2, 1.27, 6.89], [-0.0, 2.54, 7.48], [0.0, 0.0, 9.49], [2.2, 1.27, 11.41], [-0.0, 2.54, 12.21], [2.2, 1.27, 14.11], [-0.0, 2.54, 14.92], [0.0, 0.0, 16.86], [2.2, 1.27, 18.8], [-0.0, 2.54, 19.6], [2.2, 1.27, 21.5], [-0.0, 2.54, 22.29], [6.59, 11.43, 24.24], [2.21, 1.28, 26.17], [0.0, 2.55, 26.83], [-0.0, 5.09, 6.89], [-2.2, 6.36, 7.48], [-2.2, 3.82, 9.49], [-0.0, 5.08, 11.41], [-2.2, 6.35, 12.21], [-0.0, 5.08, 14.11], [-2.2, 6.35, 14.92], [11.0, 3.81, 16.86], [-0.0, 5.08, 18.8], [-2.2, 6.35, 19.6], [-0.0, 5.08, 21.5], [-2.2, 6.35, 22.28], [11.0, 3.82, 24.24], [-0.01, 5.08, 26.16], [-2.19, 6.35, 26.92], [-2.21, 8.9, 6.89], [-4.4, 10.17, 7.48], [-4.4, 7.63, 9.49], [-2.2, 8.9, 11.41], [-4.4, 10.17, 12.21], [-2.2, 8.9, 14.11], [-4.4, 10.17, 14.92], [8.8, 7.62, 16.86], [-2.2, 8.9, 18.8], [-4.4, 10.17, 19.6], [-2.2, 8.9, 21.5], [-4.4, 10.16, 22.29], [8.81, 7.61, 24.24], [-2.2, 8.87, 26.17], [-4.4, 10.16, 26.8], [6.6, 1.27, 6.89], [4.4, 2.54, 7.48], [4.4, 0.0, 9.49], [6.6, 1.27, 11.41], [4.4, 2.54, 12.21], [6.6, 1.27, 14.11], [4.4, 2.54, 14.92], [-2.2, 11.44, 16.86], [6.6, 1.27, 18.8], [4.4, 2.54, 19.6], [6.6, 1.27, 21.5], [4.4, 2.54, 22.28], [4.4, 0.01, 24.24], [6.58, 1.27, 26.19], [4.4, 2.54, 26.93], [4.4, 5.09, 6.89], [2.2, 6.36, 7.48], [2.2, 3.82, 9.49], [4.4, 5.08, 11.41], [2.2, 6.35, 12.21], [4.4, 5.08, 14.11], [2.2, 6.35, 14.92], [2.2, 3.81, 16.86], [4.4, 5.08, 18.8], [2.2, 6.35, 19.6], [4.4, 5.08, 21.5], [2.2, 6.35, 22.29], [2.21, 3.8, 24.23], [4.4, 5.07, 26.17], [2.2, 6.35, 26.8], [2.2, 8.9, 6.89], [-0.0, 10.17, 7.48], [0.0, 7.63, 9.49], [2.2, 8.9, 11.41], [-0.0, 10.17, 12.21], [2.2, 8.9, 14.11], [-0.0, 10.17, 14.92], [-0.0, 7.62, 16.86], [2.2, 8.9, 18.8], [-0.0, 10.17, 19.6], [2.2, 8.9, 21.5], [0.0, 10.17, 22.29], [-0.01, 7.62, 24.23], [2.21, 8.89, 26.17], [0.01, 10.15, 26.83], [11.0, 1.27, 6.89], [8.8, 2.54, 7.48], [8.81, 0.0, 9.49], [11.0, 1.27, 11.41], [8.8, 2.54, 12.21], [11.0, 1.27, 14.11], [8.8, 2.54, 14.92], [8.8, -0.0, 16.86], [11.0, 1.27, 18.8], [8.8, 2.54, 19.6], [11.0, 1.27, 21.5], [8.8, 2.54, 22.3], [2.21, 11.43, 24.25], [11.01, 1.25, 26.2], [8.8, 2.54, 26.82], [8.8, 5.09, 6.89], [6.6, 6.36, 7.48], [6.6, 3.82, 9.49], [8.8, 5.08, 11.41], [6.6, 6.35, 12.21], [8.8, 5.08, 14.11], [6.6, 6.35, 14.92], [6.6, 3.81, 16.86], [8.8, 5.08, 18.8], [6.6, 6.35, 19.6], [8.8, 5.08, 21.5], [6.6, 6.35, 22.29], [6.59, 3.8, 24.25], [8.81, 5.09, 26.19], [6.59, 6.35, 26.83], [6.6, 8.9, 6.89], [4.4, 10.17, 7.48], [4.4, 7.63, 9.49], [6.6, 8.9, 11.41], [4.4, 10.17, 12.21], [6.6, 8.9, 14.11], [4.4, 10.17, 14.92], [4.4, 7.62, 16.86], [6.6, 8.9, 18.8], [4.4, 10.17, 19.6], [6.6, 8.9, 21.5], [4.4, 10.17, 22.28], [4.4, 7.63, 24.23], [6.59, 8.89, 26.17], [4.4, 10.15, 26.93], [3.44, 8.12, 44.31], [0.14, 6.42, 44.31], [3.26, 4.42, 44.31], [5.58, 8.23, 42.95], [2.28, 6.32, 42.94], [4.42, 6.43, 41.58], [7.72, 8.12, 41.58], [4.6, 10.13, 41.58], [0.13, 6.21, 38.48], [3.44, 4.52, 38.48], [3.26, 8.23, 38.48], [2.28, 6.32, 37.12], [5.58, 4.41, 37.12], [1.12, 4.52, 35.75], [4.42, 6.22, 35.75], [1.3, 8.22, 35.75], [6.74, 10.03, 32.66], [3.44, 8.33, 32.66], [6.56, 6.33, 32.66], [2.28, 10.13, 31.3], [5.58, 8.23, 31.29], [7.73, 8.33, 29.93], [4.42, 10.03, 29.93], [4.6, 6.32, 29.93], [-3.17, 8.12, 44.31], [6.75, 6.42, 44.31], [9.86, 4.42, 44.31], [-1.02, 8.23, 42.95], [8.88, 6.32, 42.94], [-2.18, 6.43, 41.58], [1.11, 8.12, 41.58], [-2.0, 10.13, 41.58], [6.74, 6.21, 38.48], [10.05, 4.52, 38.48], [-3.34, 8.23, 38.48], [8.88, 6.32, 37.12], [-1.02, 4.41, 37.12], [7.73, 4.52, 35.75], [-2.19, 6.22, 35.75], [7.9, 8.22, 35.75], [0.13, 10.03, 32.66], [-3.16, 8.33, 32.66], [-0.04, 6.33, 32.66], [-4.32, 10.13, 31.3], [-1.02, 8.23, 31.29], [1.12, 8.33, 29.93], [-2.19, 10.03, 29.93], [-2.0, 6.32, 29.93], [6.74, 2.4, 44.31], [3.44, 0.7, 44.31], [-0.04, 10.14, 44.31], [8.88, 2.51, 42.95], [5.58, 0.6, 42.94], [7.73, 0.71, 41.58], [11.02, 2.41, 41.58], [7.9, 4.41, 41.58], [3.44, 0.5, 38.48], [0.14, 10.23, 38.48], [6.56, 2.51, 38.48], [5.58, 0.6, 37.12], [2.28, 10.13, 37.12], [-2.18, 10.24, 35.75], [7.72, 0.5, 35.75], [4.6, 2.5, 35.75], [10.04, 4.31, 32.66], [6.75, 2.61, 32.66], [9.86, 0.61, 32.66], [5.58, 4.41, 31.3], [8.88, 2.51, 31.29], [11.03, 2.62, 29.93], [7.72, 4.31, 29.93], [7.9, 0.6, 29.93], [0.13, 2.4, 44.31], [10.05, 0.7, 44.31], [6.56, 10.14, 44.31], [2.28, 2.51, 42.95], [12.18, 0.6, 42.94], [1.12, 0.71, 41.58], [4.42, 2.41, 41.58], [1.3, 4.41, 41.58], [10.04, 0.5, 38.48], [6.75, 10.23, 38.48], [-0.04, 2.51, 38.48], [12.18, 0.6, 37.12], [-4.32, 10.13, 37.12], [4.42, 10.24, 35.75], [1.11, 0.5, 35.75], [11.2, 2.5, 35.75], [3.44, 4.31, 32.66], [0.14, 2.61, 32.66], [3.26, 0.61, 32.66], [-1.02, 4.41, 31.3], [2.28, 2.51, 31.29], [4.42, 2.62, 29.93], [1.11, 4.31, 29.93], [1.3, 0.6, 29.93]], "relaxed_positions_A": [[2.2, 1.27, 6.89], [-0.0, 2.54, 7.48], [0.0, 0.0, 9.49], [2.2, 1.27, 11.41], [0.0, 2.54, 12.21], [2.2, 1.27, 14.11], [0.0, 2.54, 14.92], [0.0, 0.0, 16.86], [2.2, 1.27, 18.8], [0.0, 2.54, 19.6], [2.2, 1.27, 21.5], [-0.0, 2.54, 22.3], [6.6, 11.43, 24.28], [2.2, 1.27, 26.2], [0.03, 2.56, 26.97], [-0.0, 5.09, 6.89], [-2.2, 6.36, 7.48], [-2.2, 3.82, 9.49], [0.0, 5.08, 11.41], [-2.2, 6.35, 12.21], [0.0, 5.08, 14.11], [-2.2, 6.35, 14.92], [11.0, 3.81, 16.86], [0.0, 5.08, 18.8], [-2.2, 6.35, 19.6], [0.0, 5.08, 21.5], [-2.2, 6.35, 22.3], [11.0, 3.82, 24.29], [-0.0, 5.1, 26.19], [-2.18, 6.36, 27.05], [-2.21, 8.9, 6.89], [-4.4, 10.17, 7.48], [-4.4, 7.63, 9.49], [-2.2, 8.9, 11.41], [-4.4, 10.17, 12.21], [-2.2, 8.9, 14.11], [-4.4, 10.17, 14.92], [8.8, 7.62, 16.86], [-2.2, 8.9, 18.8], [-4.4, 10.17, 19.6], [-2.2, 8.9, 21.5], [-4.4, 10.16, 22.3], [8.81, 7.62, 24.28], [-2.2, 8.89, 26.21], [-4.4, 10.16, 26.95], [6.6, 1.27, 6.89], [4.4, 2.54, 7.48], [4.4, 0.0, 9.49], [6.6, 1.27, 11.41], [4.4, 2.54, 12.21], [6.6, 1.27, 14.11], [4.4, 2.54, 14.92], [-2.2, 11.44, 16.86], [6.6, 1.27, 18.8], [4.4, 2.54, 19.6], [6.6, 1.27, 21.5], [4.41, 2.54, 22.3], [4.4, 0.01, 24.28], [6.6, 1.26, 26.24], [4.39, 2.54, 27.04], [4.4, 5.09, 6.89], [2.2, 6.36, 7.48], [2.2, 3.82, 9.49], [4.4, 5.08, 11.41], [2.2, 6.35, 12.21], [4.4, 5.08, 14.11], [2.2, 6.35, 14.92], [2.2, 3.81, 16.86], [4.4, 5.08, 18.8], [2.2, 6.35, 19.6], [4.4, 5.08, 21.5], [2.2, 6.35, 22.3], [2.2, 3.8, 24.26], [4.39, 5.07, 26.19], [2.21, 6.35, 26.91], [2.2, 8.9, 6.89], [-0.0, 10.17, 7.48], [0.0, 7.63, 9.49], [2.2, 8.9, 11.41], [0.0, 10.17, 12.21], [2.2, 8.9, 14.11], [0.0, 10.17, 14.92], [0.0, 7.62, 16.86], [2.2, 8.9, 18.8], [0.0, 10.17, 19.6], [2.2, 8.9, 21.5], [0.0, 10.17, 22.3], [-0.01, 7.62, 24.26], [2.22, 8.89, 26.19], [0.02, 10.13, 26.96], [11.0, 1.27, 6.89], [8.8, 2.54, 7.48], [8.81, 0.0, 9.49], [11.0, 1.27, 11.41], [8.8, 2.54, 12.21], [11.0, 1.27, 14.11], [8.8, 2.54, 14.92], [8.8, 0.0, 16.86], [11.0, 1.27, 18.8], [8.8, 2.54, 19.6], [11.0, 1.27, 21.5], [8.81, 2.54, 22.3], [2.21, 11.44, 24.29], [11.01, 1.26, 26.25], [8.81, 2.54, 26.98], [8.8, 5.09, 6.89], [6.6, 6.36, 7.48], [6.6, 3.82, 9.49], [8.8, 5.08, 11.41], [6.6, 6.35, 12.21], [8.8, 5.08, 14.11], [6.6, 6.35, 14.92], [6.6, 3.81, 16.86], [8.8, 5.08, 18.8], [6.6, 6.35, 19.6], [8.8, 5.08, 21.5], [6.61, 6.35, 22.3], [6.6, 3.8, 24.29], [8.8, 5.09, 26.25], [6.57, 6.35, 26.98], [6.6, 8.9, 6.89], [4.4, 10.17, 7.48], [4.4, 7.63, 9.49], [6.6, 8.9, 11.41], [4.4, 10.17, 12.21], [6.6, 8.9, 14.11], [4.4, 10.17, 14.92], [4.4, 7.62, 16.86], [6.6, 8.9, 18.8], [4.4, 10.17, 19.6], [6.6, 8.9, 21.5], [4.4, 10.17, 22.3], [4.41, 7.63, 24.26], [6.6, 8.89, 26.2], [4.42, 10.14, 27.04], [3.44, 8.12, 44.39], [0.14, 6.42, 44.39], [3.26, 4.42, 44.39], [5.58, 8.23, 43.03], [2.28, 6.32, 43.02], [4.42, 6.43, 41.66], [7.72, 8.12, 41.66], [4.6, 10.13, 41.66], [0.13, 6.21, 38.56], [3.44, 4.52, 38.56], [3.26, 8.23, 38.56], [2.28, 6.32, 37.2], [5.58, 4.41, 37.2], [1.12, 4.52, 35.83], [4.42, 6.22, 35.83], [1.3, 8.22, 35.83], [6.76, 9.97, 32.7], [3.48, 8.36, 32.56], [6.51, 6.35, 32.66], [2.26, 10.17, 31.24], [5.64, 8.23, 31.25], [7.8, 8.38, 29.89], [4.47, 10.05, 29.78], [4.8, 6.36, 29.71], [-3.17, 8.12, 44.39], [6.75, 6.42, 44.39], [9.86, 4.42, 44.39], [-1.02, 8.23, 43.03], [8.88, 6.32, 43.02], [-2.18, 6.43, 41.66], [1.11, 8.12, 41.66], [-2.0, 10.13, 41.66], [6.74, 6.21, 38.56], [10.05, 4.52, 38.56], [-3.34, 8.23, 38.56], [8.88, 6.32, 37.2], [-1.02, 4.41, 37.2], [7.73, 4.52, 35.83], [-2.19, 6.22, 35.83], [7.9, 8.22, 35.83], [0.15, 9.97, 32.67], [-3.12, 8.37, 32.72], [-0.09, 6.33, 32.57], [-4.32, 10.13, 31.37], [-1.05, 8.27, 31.26], [1.0, 8.47, 29.74], [-2.24, 10.07, 29.91], [-2.06, 6.38, 29.79], [6.74, 2.4, 44.39], [3.44, 0.7, 44.39], [-0.04, 10.14, 44.39], [8.88, 2.51, 43.03], [5.58, 0.6, 43.02], [7.73, 0.71, 41.66], [11.02, 2.41, 41.66], [7.9, 4.41, 41.66], [3.44, 0.49, 38.56], [0.14, 10.23, 38.56], [6.56, 2.51, 38.56], [5.58, 0.6, 37.2], [2.28, 10.13, 37.2], [-2.18, 10.24, 35.83], [7.72, 0.5, 35.83], [4.6, 2.5, 35.83], [10.06, 4.26, 32.65], [6.77, 2.65, 32.65], [9.81, 0.6, 32.65], [5.63, 4.41, 31.23], [8.88, 2.5, 31.28], [10.97, 2.63, 29.81], [7.74, 4.25, 29.81], [7.94, 0.63, 29.81], [0.13, 2.4, 44.39], [10.05, 0.7, 44.39], [6.56, 10.14, 44.39], [2.28, 2.51, 43.03], [12.18, 0.6, 43.02], [1.12, 0.71, 41.66], [4.42, 2.41, 41.66], [1.3, 4.41, 41.66], [10.04, 0.49, 38.56], [6.75, 10.23, 38.56], [-0.04, 2.51, 38.56], [12.18, 0.6, 37.2], [-4.32, 10.13, 37.2], [4.42, 10.24, 35.83], [1.11, 0.5, 35.83], [11.2, 2.5, 35.83], [3.45, 4.27, 32.55], [0.19, 2.65, 32.66], [3.2, 0.62, 32.71], [-1.05, 4.38, 31.24], [2.25, 2.46, 31.25], [4.39, 2.54, 29.77], [1.05, 4.13, 29.72], [1.31, 0.52, 29.9]], "largest_force_eV_per_A": 0.074}, "notes_on_the_results": {"warnings": ["The joined cell has next to no gap in r²SCAN, so the offsets depend on how the states there are filled."]}, "run_times": ["structure search with the learned potential PET-MAD and D3 (231 atoms): 186 s on 16 vCPUs (AMD EPYC).", "r²SCAN+rVV10 potentials and edges of a bulk crystal in our DFT code, 2 runs (5 to 8 atoms): 5 to 20 s each on 16 vCPUs (AMD EPYC, Intel Xeon).", "HSE06 band edges of a bulk crystal in our DFT code, 2 runs (5 to 8 atoms): 12 to 19 s each on 16 vCPUs (AMD EPYC).", "r²SCAN+rVV10 relaxation of a slab in our DFT code, 2 runs (231 atoms): 1,798 to 4,092 s each on 60 vCPUs (Intel Xeon).", "r²SCAN+rVV10 single point of a slab in our DFT code (231 atoms): 554 s on 60 vCPUs (Intel Xeon).", "r²SCAN+rVV10 relaxation of a slab in our DFT code, 2 runs (96 to 135 atoms): 111 to 212 s each on 16 vCPUs (AMD EPYC).", "r²SCAN+rVV10 single point of a slab in our DFT code, 2 runs (96 to 135 atoms): 247 to 273 s each on 16 vCPUs (Intel Xeon)."]}